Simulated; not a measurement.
{"reaction": "Ni(acac)2 + AlH(CH3)2 → NiH(acac) + Al(acac)(CH3)2", "what": "Exchange of ligands in the gas: acac on Ni changes places with H on the Al of AlH(CH3)2.", "abbreviations": {"acac": "acetylacetonate, C5H7O2"}, "about": "One reaction of two uncharged molecules in the gas. The first is a precursor for atomic layer or chemical vapour deposition, a fragment of one or the product of its earlier exchanges, and the other a co-reactant, etchant, by-product or radical that it may meet. Such reactions run where doses overlap, and are only analogues of those on a surface. The reaction was listed by rule, so the same pair may react faster in another way, and its molecules may never have been made. Each is taken as a monomer, though some, such as BH3 and many of Al's, dimerise. Formulas show which atoms are joined, and no multiple bonds.", "method": {"program": "PySCF 2.15.1, in Gaussian basis sets with density fitting. Elements beyond Kr have scalar-relativistic core potentials, and lighter ones no relativity.", "search": "The learned potential OrbMol-v2 searched each molecule's shapes, conformers and spins. It sought the path from random guesses with the bonds half made, and by drawing the free molecules together, and followed each saddle down on both sides. Isomers of one complex are taken to interconvert freely.", "structures": "The lowest few forms of each molecule and the lowest path's saddles were relaxed in ωB97X-D3(BJ), in def2-TZVP with def2-SVP on C and H. So were that path's intermediates, and the reactants' complex and the deepest one where the potential binds them by over 34 kJ/mol, in one whole spin. That functional also gave the harmonic vibrations (by finite differences), the dipoles, the Mayer bond orders and the Hirshfeld charges, whose free atoms are spherical, spin-restricted Hartree–Fock ones.", "energies": "Single points on those structures in def2-TZVPD, with no counterpoise correction. ωB97M-V is the main method, and each molecule has the spin that is lowest in it. Open shells are unrestricted, and so is a singlet saddle, pair's complex or molecule with a partly filled d shell, where ωB97X-D3(BJ) finds that lower. Those states were tested for stability only in that functional, from which the others start. The d⁰ molecules of Cr, Ru and Os were tested too, unless a doubt says otherwise, but are taken as open shells only where all four functionals prefer that by 8 kJ/mol or more, since exact exchange favours it. Other singlet molecules are restricted and untested. r²SCAN has no exact exchange, and usually puts barriers too low. Spin–orbit coupling is left out, but for the levels of free O, OH and halogen atoms, which are from separate first-order PBE0 runs in our DFT code.", "thermal_terms": "Ideal gases at 1 bar, of rigid rotors with unscaled harmonic vibrations, each in one conformer. The entropy of modes under about 100 cm⁻¹ is damped by Grimme's formula. All the methods share these terms.", "rates": "Transition-state theory from the free reactants over each saddle, with Eckart's tunnelling. That is in series with their meeting, as hard spheres 5 Å across, and with the products' parting, by detailed balance with such a meeting (or for a single product, with its falling apart at kT/h). They're forward rates, in the limit of high pressure, with any complex in a steady state. An error of 10 kJ/mol changes one eightfold at 300 °C. The shared entropies' error can be tenfold too, and isn't in the spread."}, "known_errors": ["Against measurements on small molecules, ωB97M-V missed three of our five marks. Its reaction enthalpies are off by 7 kJ/mol on average (8%) in 27 cases with no transition metal, which passed, and by 20 (24%) in 14 with one, which missed. Its 16 rates of abstraction are off threefold on average, which passed. Its 12 other rates are off twentyfold, and their changes between like cases by 106%, which missed. The worst are its only two of transition metals: Ti(NMe2)4 with NH3 is ten million times too slow, for no known reason, and Fe(CO)4 with H2, which changes spin, 20,000 times too fast. Its 20 activation energies are off by 7 kJ/mol (42%), which missed. In that order CCSD(T), which lacks that Ti case, is off by 6%, 16%, elevenfold, eightfold and 21%. Four more cases have no calculated rate. Nearly all the rates are of silanes and germanes, and none is of Mo, W, Ru, Rh or Ir, nor of an exchange between centres, a silylation, an addition to an oxo or a transfer of O.", "In 47 random cases with a rate, most of them small, a separate search from other random starts gave one over ten times higher in 1 (2%), by 300,000 times, and over ten times lower in 2.", "DFT refines only the potential's lowest saddle for a stage, unless that fails. "], "molecules": {"Ni(acac)2": {"spin": "triplet", "other_spins_over_it_kJ_mol": {"singlet": {"ωB97M-V": 2.5, "PW6B95-D3(BJ)": -3.7, "PBE0-D3(BJ)": 3.9, "r²SCAN-D4": -16.6}}, "reacting_bonds": ["Ni–O 1.93 Å, order 0.53; summed over that group's 2 donor atoms, 1.03"], "charges_e": ["Ni +0.42"], "dipole_D": 0.79, "symmetry_number": 2}, "AlH(CH3)2": {"spin": "singlet", "reacting_bonds": ["Al–H 1.59 Å, order 0.94"], "charges_e": ["Al +0.55"], "dipole_D": 0.75, "symmetry_number": 2}, "NiH(acac)": {"spin": "triplet", "other_spins_over_it_kJ_mol": {"singlet, as one determinant that mixes spins (⟨S²⟩ is 0.60 in ωB97M-V), so the pure spin's gap can be twice this": {"ωB97M-V": 28.2, "PW6B95-D3(BJ)": 25.4, "PBE0-D3(BJ)": 30.5, "r²SCAN-D4": 25.6}}, "reacting_bonds": ["Ni–H 1.53 Å, order 0.98"], "charges_e": ["Ni +0.32"], "dipole_D": 3.61, "symmetry_number": 1}, "Al(acac)(CH3)2": {"spin": "singlet", "reacting_bonds": ["Al–O 1.85 Å, order 0.67; summed over that group's 2 donor atoms, 1.34"], "charges_e": ["Al +0.50"], "dipole_D": 4.59, "symmetry_number": 2}}, "reaction_enthalpy_at_298_K_kJ_mol": {"ωB97M-V": -89.5, "PW6B95-D3(BJ)": -88.6, "PBE0-D3(BJ)": -86.9, "r²SCAN-D4": -90.0, "range": "3.1 kJ/mol, 3% of their mean size", "signs": "agree"}, "of_which_zero_point_kJ_mol": 2.2, "reaction_entropy_at_298_K_J_mol_K": -4.0, "ωB97M-V_reaction_free_energy_at_1_bar_kJ_mol": {"100 °C": -88.8, "200 °C": -89.6, "300 °C": -90.6, "400 °C": -91.7}, "paths": [{"whole_spin": "triplet", "tries": 296, "path": "The lowest that one search found. A lower one may exist.", "another_search": "Those tries were in two searches, and the other's path is 3.6 powers of ten slower at 300 °C in ωB97M-V.", "stages": [{"no_barrier": "On the potential the free reactants can fall together into an intermediate with both the old and the new bonds with no barrier. ωB97X-D3(BJ) single points at 18 places on that approach, from +5 to -169 kJ/mol over those molecules in their lowest spins, show none over 4 kJ/mol, though one between two of them wouldn't show, and that functional and basis tend to bind more than ωB97M-V does."}, {"saddle_between": "an intermediate with both the old and the new bonds and the products' complex, by descents on the potential, whose saddle is like this one", "imaginary_mode_cm-1": "70i", "enthalpy_over_the_free_reactants_at_298_K_kJ_mol": {"ωB97M-V": -119.2, "PW6B95-D3(BJ)": -121.8, "PBE0-D3(BJ)": -116.8, "r²SCAN-D4": -128.2, "range": "11.4 kJ/mol, 9% of their mean size", "signs": "agree"}, "of_which_zero_point_kJ_mol": 10.8, "entropy_at_298_K_J_mol_K": -209.3, "parting": ["Ni–O 2.07 Å, order 0.26", "Al–H 1.71 Å, order 0.51"], "forming": ["Ni–H 1.70 Å, order 0.47", "Al–O 1.82 Å, order 0.77; summed over that group's 2 donor atoms, 0.92"], "other_bonds_between_the_two": ["Ni–Al 2.43 Å, order 0.34", "Ni–C 2.26 Å, order 0.40"], "charge_on_the_first_reactants_atoms_e": 0.01, "spin_on_them": 1.82, "structure_Å": "Ni 0.00 0.00 0.00; C 2.81 -5.12 -0.40; H 2.37 -5.47 -1.35; H 2.68 -5.88 0.38; H 3.88 -4.95 -0.58; C 2.17 -3.81 -0.02; O 2.29 -2.88 -0.92; C 1.52 -3.67 1.20; H 1.44 -4.54 1.84; C 1.02 -2.42 1.67; C 0.32 -2.33 3.00; H 0.93 -1.70 3.67; H -0.64 -1.81 2.85; H 0.16 -3.31 3.46; O 1.19 -1.36 1.01; C -2.52 2.92 -1.79; H -2.51 2.47 -2.79; H -3.54 3.28 -1.56; H -1.83 3.77 -1.81; C -2.03 1.90 -0.79; O -0.87 1.44 -1.02; C -2.85 1.56 0.31; H -3.82 2.04 0.39; C -2.47 0.69 1.34; C -3.41 0.46 2.51; H -4.35 1.03 2.41; H -2.90 0.76 3.44; H -3.64 -0.61 2.58; O -1.38 0.04 1.40; Al 1.37 -1.40 -1.44; C -0.66 -1.73 -1.29; H -1.10 -1.38 -2.23; H -1.43 -1.69 -0.51; H -0.47 -2.82 -1.39; C 1.90 -1.23 -3.31; H 2.98 -1.07 -3.42; H 1.65 -2.14 -3.89; H 1.39 -0.38 -3.79; H 1.49 0.18 -0.81"}], "lowest_complexes_found": [{"what": "the products' complex", "enthalpy_over_the_free_reactants_at_298_K_kJ_mol": {"ωB97M-V": -162.6, "PW6B95-D3(BJ)": -153.6, "PBE0-D3(BJ)": -149.5, "r²SCAN-D4": -156.5, "range": "13.1 kJ/mol, 8% of their mean size", "signs": "agree"}, "entropy_at_298_K_J_mol_K": -194.2, "parting": ["Ni–O 2.04 Å, order 0.35; summed over that group's 2 donor atoms, 0.55", "Al–H 3.57 Å, order 0.00"], "forming": ["Ni–H 1.56 Å, order 0.90", "Al–O 1.85 Å, order 0.60"], "other_bonds_between_the_two": ["O–Al 1.85 Å, order 0.60"], "charge_on_the_first_reactants_atoms_e": 0.16, "spin_on_them": 1.83}, {"what": "an intermediate with both the old and the new bonds", "enthalpy_over_the_free_reactants_at_298_K_kJ_mol": {"ωB97M-V": -153.0, "PW6B95-D3(BJ)": -150.9, "PBE0-D3(BJ)": -149.4, "r²SCAN-D4": -160.2, "range": "10.8 kJ/mol, 7% of their mean size", "signs": "agree"}, "entropy_at_298_K_J_mol_K": -189.6, "parting": ["Ni–O 2.03 Å, order 0.39; summed over that group's 2 donor atoms, 0.63", "Al–H 1.71 Å, order 0.56"], "forming": ["Ni–H 1.73 Å, order 0.42", "Al–O 1.87 Å, order 0.55"], "other_bonds_between_the_two": ["Ni–Al 2.69 Å, order 0.23"], "charge_on_the_first_reactants_atoms_e": 0.12, "spin_on_them": 1.92}, {"what": "the reactants' complex", "enthalpy_over_the_free_reactants_at_298_K_kJ_mol": {"ωB97M-V": -121.0, "PW6B95-D3(BJ)": -116.8, "PBE0-D3(BJ)": -113.8, "r²SCAN-D4": -123.1, "range": "9.3 kJ/mol, 8% of their mean size", "signs": "agree"}, "entropy_at_298_K_J_mol_K": -193.2, "parting": ["Ni–O 2.01 Å, order 0.27; summed over that group's 2 donor atoms, 0.71", "Al–H 1.60 Å, order 0.96"], "forming": ["Ni–H 3.98 Å, order 0.00", "Al–O 1.88 Å, order 0.52"], "other_bonds_between_the_two": ["Ni–C 2.34 Å, order 0.33"], "charge_on_the_first_reactants_atoms_e": 0.2, "spin_on_them": 1.95}]}], "rates": {"caution": "Some of these results are doubtful; see the notes after them.", "°C": [100, 200, 300, 400], "log10_rate_constant_cm3_per_molecule_and_s": {"ωB97M-V": [-9.5, -9.4, -9.4, -9.4], "PW6B95-D3(BJ)": [-9.5, -9.4, -9.4, -9.4], "PBE0-D3(BJ)": [-9.5, -9.4, -9.4, -9.4], "r²SCAN-D4": [-9.5, -9.4, -9.4, -9.4], "range": [0.0, 0.0, 0.0, 0.0]}, "ωB97M-V_log10_chance_per_collision": [0.0, 0.0, 0.0, 0.0], "ωB97M-V_limited_at_300_°C_by": "the reactants' meeting, so this is only a ceiling, and the need to line up can make the real rate far lower", "ωB97M-V_tunnelling_factor_at_the_highest_saddle": [1.0, 1.0, 1.0, 1.0], "notes_on_the_results": {"caution": ["The other search's path has a saddle, whose enthalpy in ωB97M-V is -40 kJ/mol over the free reactants, and gives a log10 rate constant of -13.0 at 300 °C. The path here may go through as narrow a pass, whose entropy its ceiling leaves out, so the real rate may be as low as that."]}}, "doubts": ["Some of these results are doubtful; see the notes after them."], "notes_on_the_results": {"doubts": ["Ni(acac)2 is lower as a singlet in PW6B95-D3(BJ) (4 kJ/mol) and r²SCAN-D4 (17 kJ/mol), but every method's values are for the triplet.", "Its highest saddle lies below the free reactants in electronic energy, where transition-state theory overstates the rate.", "The other search's path has a saddle, whose enthalpy in ωB97M-V is -40 kJ/mol over the free reactants, and gives a log10 rate constant of -13.0 at 300 °C. The path here may go through as narrow a pass, whose entropy its ceiling leaves out, so the real rate may be as low as that."]}, "run_times": ["search over shapes, conformers and spins, with the learned potential OrbMol-v2 (29 atoms): 203 s on 16 vCPUs (AMD EPYC).", "ωB97X-D3(BJ) relaxations and vibrations, and single points in four functionals, in PySCF (29 atoms): 9,470 s on 16 vCPUs (AMD EPYC).", "search over shapes, conformers and spins, with the learned potential OrbMol-v2, 3 runs (10 to 23 atoms): 15 to 90 s each on 4 vCPUs (AMD EPYC).", "ωB97X-D3(BJ) relaxations and vibrations, and single points in four functionals, in PySCF (10 atoms): 106 s on 4 vCPUs (AMD EPYC).", "ωB97X-D3(BJ) relaxations and vibrations, and single points in four functionals, in PySCF, 2 runs (16 to 23 atoms): 1,598 to 4,792 s each on 8 vCPUs (AMD EPYC, Intel Xeon).", "search for a reaction's path, with the learned potential OrbMol-v2, 2 runs (39 atoms): 1,186 to 3,672 s each on 16 vCPUs (AMD EPYC, Intel Xeon).", "ωB97X-D3(BJ) saddle search and vibrations, and single points in four functionals, in PySCF, 3 runs (39 atoms): 12,620 to 29,529 s each on 32 vCPUs (AMD EPYC).", "ωB97X-D3(BJ) relaxation of a complex, its vibrations, and single points in four functionals, in PySCF, 6 runs (39 atoms): 12,526 to 20,401 s each on 32 vCPUs (AMD EPYC, Intel Xeon).", "ωB97X-D3(BJ) single points along a path, in PySCF (39 atoms): 7,079 s on 32 vCPUs (AMD EPYC)."]}